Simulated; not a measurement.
{"material": "P6₃/mmc LiNbO₂(0001) on R-3m Al₄C₃(0001)", "family": "junctions of semiconductors and insulators", "design": {"substrate": "Al4C3", "film": "LiNbO2", "fit": 1}, "method": "One abrupt interface between two stoichiometric slabs in vacuum, at 0 K, with the film strained to the substrate. Indices are on the axes of each space group's standard setting. Each crystal was relaxed beforehand in r²SCAN+rVV10 in VASP. The learned potential PET-MAD ranked its faces and endings, and with D3 chose the arrangement, and but for magnetic metals and some other magnets set the film's thinning and inner displacements and each slab's far face, which DFT holds as they are. r²SCAN+rVV10 in our DFT code (PAW, 480 eV, dipole correction) relaxed up to 6 Å on each side of the interface, and the same atoms of each slab alone, for up to three pairs of endings. The values are those of the pair with the highest work of separation less the cost of its two cuts, which is the potential's less what the bare slabs gain in DFT. Band edges are those of the unstrained bulk crystals in HSE06, plus any spin–orbit shift from r²SCAN in VASP, lined up by the atoms' potentials in each slab's middle, and followed to the interface along any field there.", "check_against_measurements": {"summary": "The valence offsets were compared with published measurements on 103 pairs, whatever face was measured, and the conduction offsets on 40, many of them derived from measured gaps. They were 0.91 and 0.93 eV off (root mean square). Half of the valence offsets were within 0.38 eV, but 19 missed by over 1 eV, and the worst by 3.9 eV. Sorted afterwards, those with a face that is said to be made neutral by a partly filled plane, or with a warning of a field, did no better than predicting no change, and those with a gap of over 6 eV were about 1.2 eV off. The work and the dipole are unchecked. About a fifth of the library was added after this comparison: most of its magnets, ordered alloys and semimetals, every crystal of over 24 atoms, and those with Pr, Nd or a noble gas.", "properties": {"valence offset": {"bar": "missed, with a mean error in a change of 0.92 eV, against a bar of 0.35 and 1.76 for predicting no change", "least_change_taken_as_resolved": "0.95 eV"}, "conduction offset": {"bar": "missed, with a mean error in a change of 0.70 eV, against a bar of 0.35 and 1.42 for predicting no change", "least_change_taken_as_resolved": "0.95 eV"}}}, "known_limit": "Our DFT code often warns that a k-mesh, which is shifted off Γ, lacks the crystal's symmetry. For 107 bulk crystals with that warning, the HSE06 gaps were within 0.1 eV of VASP's. Its effect on the slabs is untested.", "warnings": ["Nothing tests how far the two crystals would react in time, or whether this interface could be grown. Other faces, endings or oxygen contents can give very different values."], "caution": "Some of these results are doubtful; see the notes after them.", "substrate": {"formula": "Al4C3", "space_group": "R-3m", "lattice_lengths_A": [3.33, 3.33, 24.898], "face": "(0001)", "cells_in_the_ending": 1, "outer_planes_before_relaxing": "Al, C at 0.3 Å, Al at 2.2 Å", "on_the_relaxed_bare_face": "each element's outermost atom lies at a depth of 0.0 Å for Al and 0.2 Å for C", "hse06_gap_eV": 2.14, "r2scan_rvv10_gap_without_spin_orbit_coupling_eV": 1.67, "spin_orbit_coupling_included": false, "bare_ionisation_energy_eV": 4.65, "bare_electron_affinity_eV": 2.51}, "film": {"formula": "LiNbO2", "space_group": "P6_3/mmc", "lattice_lengths_A": [2.896, 2.896, 10.366], "face": "(0001)", "cells_in_the_ending": 2, "outer_planes_before_relaxing": "Li, O₂ at 1.3 Å, Nb₂ at 2.6 Å", "on_the_relaxed_bare_face": "each element's outermost atom lies at a depth of 0.0 Å for Li, 0.9 Å for O and 2.2 Å for Nb", "note": "The lattice lengths are the unstrained crystal's, and the bare levels the strained film's.", "hse06_gap_eV": 2.36, "r2scan_rvv10_gap_without_spin_orbit_coupling_eV": 1.85, "spin_orbit_coupling_included": true, "bare_ionisation_energy_eV": 1.8, "bare_electron_affinity_eV": -0.56}, "fit": "4 cells of LiNbO₂(0001) on 3 of Al₄C₃(0001), with [2-1-10] along [10-10], in 28.8 Å² and 127 atoms; the film is strained by −0.4% and −0.4% in the plane and +0.2% along its normal", "values": {"valence_offset_eV": 2.02, "conduction_offset_eV": 2.23, "work_of_separation_J_per_m2": 0.69, "shortest_distance_across_A": 2.31, "interface_dipole_eV": -0.84, "alignment": "staggered (type II), with the lower conduction edge in Al₄C₃ and the higher valence edge in LiNbO₂"}, "standard_errors": {"valence_offset_eV": 0.2, "conduction_offset_eV": 0.2, "interface_dipole_eV": 0.2}, "definitions": {"valence_offset_eV": "The film's valence edge less the substrate's.", "conduction_offset_eV": "The film's conduction edge less the substrate's.", "work_of_separation_J_per_m2": "The energy to part the interface into two relaxed slabs, with the film still strained.", "shortest_distance_across_A": "The shortest distance between an atom of the substrate and one of the film.", "interface_dipole_eV": "How far joining raises the film's levels against the substrate's, from where a common vacuum level puts them.", "standard_errors": "Rough allowances for tied endings, a field in a slab, charge in r²SCAN's bands or a semimetal's gap on the k-mesh. They aren't statistical, and leave out the method's own error."}, "search": ["the learned potential PET-MAD, with D3's dispersion, relaxed 32 placings, and has a work of separation of 1.07 J/m² for this one", "Al₄C₃ ends, before relaxing and in one cell of its face, in Al, C at 0.3 Å, Al at 2.2 Å", "LiNbO₂(0001) is made neutral by a partly filled outer plane, and ends, before relaxing and in 2 cells of its face, in Li, O₂ at 1.3 Å, Nb₂ at 2.6 Å"], "other_endings": [], "bonding": "shortest distance across 2.31 Å (Li–C, the film's atom first); contacts within 1.17 times their covalent radii and 0.7 Å of both atoms' shortest: Li–C 6.9 per nm² at 2.31–2.38 Å, Li–Al 13.9 per nm² at 2.65–2.78 Å", "structure": {"cell_A": [[0.0, 5.768, 0.0], [-4.996, -2.884, 0.0], [0.0, 0.0, 60.48]], "symbols": "Al C Al C Al C Al Al C Al C Al C Al Al C Al C Al C Al Al C Al C Al C Al Al C Al C Al C Al Al C Al C Al C Al Al C Al C Al C Al Al C Al C Al C Al Al C Al C Al C Al Li O O Nb Nb O O Li Li O O Nb Nb O O Li Li O O Nb Nb O O Li Li O O Nb Nb O O Li Li O O Nb Nb O O Li Li O O Nb Nb O O Li Li O O Nb Nb O O Li Li O O Nb Nb O O Li", "substrate_atoms": 63, "positions_from_the_learned_potential_A": [[-3.33, 1.92, 7.74], [-3.33, -0.01, 7.97], [-3.33, -0.0, 9.91], [-3.33, 1.92, 10.92], [-1.66, 0.96, 11.9], [-1.67, 0.96, 13.81], [-3.33, 1.92, 14.15], [-1.67, 0.96, 15.97], [-3.33, 1.92, 16.31], [-3.33, 1.92, 18.22], [-1.67, 0.96, 19.21], [-1.67, 2.88, 20.2], [-1.67, 2.88, 22.11], [-1.67, 0.96, 22.45], [-0.0, 0.0, 24.27], [-1.67, 0.96, 24.6], [-1.65, 0.96, 26.5], [-3.33, -0.01, 27.51], [-3.32, 1.89, 28.44], [-3.33, 1.9, 30.37], [-4.95, 2.89, 30.46], [-0.0, 1.92, 7.74], [-0.0, 5.76, 7.97], [-4.99, 2.88, 9.91], [-0.0, 1.92, 10.92], [-3.33, 3.84, 11.9], [-3.33, -1.92, 13.81], [-0.0, 1.92, 14.15], [-3.33, -1.92, 15.97], [-5.0, -0.96, 16.31], [-5.0, -0.96, 18.22], [-3.33, -1.92, 19.21], [-3.33, -0.0, 20.2], [-3.33, -0.0, 22.11], [-3.33, -1.92, 22.45], [-1.67, 2.88, 24.27], [-3.33, -1.92, 24.6], [-3.33, -1.91, 26.5], [-0.01, 0.01, 27.55], [-4.99, -0.93, 28.49], [-0.01, 1.94, 30.48], [-1.71, 2.89, 30.52], [-1.67, 4.8, 7.74], [-1.67, 2.88, 7.97], [-1.66, 2.88, 9.91], [-1.67, 4.8, 10.92], [-4.99, 0.96, 11.9], [-0.0, 3.85, 13.81], [-1.67, -0.96, 14.15], [-0.0, 3.85, 15.97], [-1.67, -0.96, 16.31], [-1.67, -0.96, 18.22], [-0.0, 3.85, 19.21], [-0.0, -0.0, 20.2], [-0.0, -0.0, 22.11], [-0.0, 3.85, 22.45], [-3.33, 0.0, 24.27], [-5.0, 0.96, 24.6], [-0.02, 3.85, 26.5], [-1.66, 2.9, 27.53], [-1.68, -0.95, 28.48], [-1.65, -0.95, 30.47], [-3.32, 0.01, 30.69], [-3.33, 0.21, 52.74], [-2.48, -1.24, 51.91], [-4.93, -2.68, 51.83], [-1.61, 3.09, 50.58], [-4.13, 1.65, 50.52], [-2.44, -1.23, 49.24], [-4.97, -2.68, 49.2], [-3.27, 0.2, 47.96], [-0.79, 4.53, 47.97], [-1.62, 3.09, 46.7], [-4.12, 1.65, 46.7], [-2.45, -1.24, 45.37], [-4.95, -2.68, 45.37], [-1.62, 3.09, 44.05], [-4.12, 1.64, 44.05], [-3.29, 0.2, 42.78], [-0.79, 4.53, 42.78], [-2.45, -1.24, 41.51], [-4.95, -2.68, 41.51], [-1.62, 3.09, 40.18], [-4.12, 1.65, 40.18], [-2.45, -1.24, 38.85], [-4.95, -2.68, 38.85], [-3.28, 0.21, 37.57], [-0.79, 4.53, 37.58], [-1.63, 3.09, 36.32], [-4.1, 1.65, 36.35], [-2.46, -1.24, 34.99], [-4.94, -2.68, 35.03], [-1.58, 3.08, 33.67], [-4.16, 1.64, 33.74], [-0.9, 4.53, 32.64], [-3.33, 3.09, 52.74], [-2.48, 1.65, 51.91], [-4.93, 0.2, 51.83], [-1.61, 0.21, 50.58], [-4.13, -1.24, 50.52], [-2.44, 1.65, 49.24], [-4.97, 0.21, 49.2], [-3.27, 3.09, 47.96], [-0.79, 1.65, 47.97], [-1.62, 0.2, 46.7], [-4.12, -1.24, 46.7], [-2.45, 1.64, 45.37], [-4.95, 0.2, 45.37], [-1.62, 0.2, 44.05], [-4.12, -1.24, 44.05], [-3.29, 3.09, 42.78], [-0.79, 1.65, 42.78], [-2.45, 1.64, 41.51], [-4.95, 0.2, 41.51], [-1.62, 0.2, 40.18], [-4.12, -1.24, 40.18], [-2.45, 1.65, 38.85], [-4.95, 0.2, 38.85], [-3.27, 3.1, 37.57], [-0.8, 1.65, 37.58], [-1.63, 0.21, 36.32], [-4.1, -1.24, 36.35], [-2.46, 1.64, 34.97], [-4.94, 0.2, 35.03], [-1.58, 0.21, 33.69], [-4.12, -1.24, 33.76], [-0.63, 1.64, 32.65]], "relaxed_positions_A": [[-3.33, 1.92, 7.74], [-3.33, -0.01, 7.97], [-3.33, -0.0, 9.91], [-3.33, 1.92, 10.92], [-1.66, 0.96, 11.9], [-1.67, 0.96, 13.81], [-3.33, 1.92, 14.15], [-1.67, 0.96, 15.97], [-3.33, 1.92, 16.31], [-3.33, 1.92, 18.22], [-1.67, 0.96, 19.21], [-1.67, 2.88, 20.2], [-1.67, 2.88, 22.11], [-1.67, 0.96, 22.45], [0.0, 0.0, 24.27], [-1.67, 0.96, 24.6], [-1.65, 0.96, 26.52], [-3.34, -0.01, 27.5], [-3.32, 1.89, 28.46], [-3.34, 1.91, 30.38], [-4.96, 2.9, 30.54], [-0.0, 1.92, 7.74], [-0.0, 5.76, 7.97], [-4.99, 2.88, 9.91], [0.0, 1.92, 10.92], [-3.33, 3.84, 11.9], [-3.33, -1.92, 13.81], [0.0, 1.92, 14.15], [-3.33, -1.92, 15.97], [-5.0, -0.96, 16.31], [-5.0, -0.96, 18.22], [-3.33, -1.92, 19.21], [-3.33, 0.0, 20.2], [-3.33, 0.0, 22.11], [-3.33, -1.92, 22.45], [-1.67, 2.88, 24.27], [-3.33, -1.92, 24.6], [-3.34, -1.91, 26.52], [-0.01, 0.01, 27.53], [-5.0, -0.91, 28.53], [-0.03, 1.95, 30.49], [-1.74, 2.9, 30.65], [-1.67, 4.8, 7.74], [-1.67, 2.88, 7.97], [-1.66, 2.88, 9.91], [-1.67, 4.8, 10.92], [-4.99, 0.96, 11.9], [0.0, 3.85, 13.81], [-1.67, -0.96, 14.15], [0.0, 3.85, 15.97], [-1.67, -0.96, 16.31], [-1.67, -0.96, 18.22], [0.0, 3.85, 19.21], [0.0, 0.0, 20.2], [0.0, 0.0, 22.11], [0.0, 3.85, 22.45], [-3.33, 0.0, 24.27], [-5.0, 0.96, 24.6], [-0.02, 3.85, 26.52], [-1.66, 2.89, 27.51], [-1.7, -0.95, 28.52], [-1.66, -0.94, 30.48], [-3.34, 0.02, 30.8], [-3.32, 0.2, 52.74], [-2.47, -1.24, 51.9], [-4.92, -2.69, 51.83], [-1.6, 3.08, 50.58], [-4.12, 1.64, 50.52], [-2.43, -1.24, 49.23], [-4.96, -2.68, 49.2], [-3.26, 0.2, 47.96], [-0.78, 4.53, 47.97], [-1.61, 3.08, 46.7], [-4.11, 1.64, 46.7], [-2.44, -1.25, 45.37], [-4.94, -2.69, 45.37], [-1.61, 3.08, 44.05], [-4.11, 1.64, 44.05], [-3.28, 0.2, 42.77], [-0.78, 4.52, 42.77], [-2.44, -1.24, 41.5], [-4.94, -2.69, 41.5], [-1.61, 3.08, 40.18], [-4.11, 1.64, 40.18], [-2.44, -1.24, 38.85], [-4.94, -2.68, 38.85], [-3.27, 0.2, 37.57], [-0.79, 4.53, 37.57], [-1.62, 3.08, 36.29], [-4.1, 1.64, 36.31], [-2.45, -1.24, 34.96], [-4.93, -2.69, 35.0], [-1.58, 3.07, 33.6], [-4.15, 1.63, 33.69], [-0.86, 4.53, 32.7], [-3.32, 3.09, 52.74], [-2.47, 1.64, 51.9], [-4.92, 0.2, 51.83], [-1.6, 0.2, 50.58], [-4.12, -1.24, 50.52], [-2.43, 1.64, 49.23], [-4.96, 0.2, 49.2], [-3.26, 3.08, 47.96], [-0.78, 1.64, 47.97], [-1.61, 0.2, 46.7], [-4.11, -1.24, 46.7], [-2.44, 1.64, 45.37], [-4.94, 0.2, 45.37], [-1.61, 0.2, 44.05], [-4.11, -1.24, 44.05], [-3.28, 3.08, 42.77], [-0.78, 1.64, 42.77], [-2.44, 1.64, 41.5], [-4.94, 0.2, 41.5], [-1.61, 0.2, 40.18], [-4.11, -1.24, 40.18], [-2.44, 1.64, 38.85], [-4.94, 0.2, 38.85], [-3.27, 3.08, 37.57], [-0.79, 1.64, 37.57], [-1.62, 0.2, 36.29], [-4.1, -1.24, 36.32], [-2.46, 1.64, 34.94], [-4.93, 0.2, 35.0], [-1.58, 0.21, 33.64], [-4.11, -1.24, 33.7], [-0.64, 1.63, 32.7]], "largest_force_eV_per_A": 0.048}, "notes_on_the_results": {"warnings": ["Alone, the slab of LiNbO₂ has states deep in its gap, as a face that isn't fully reconstructed does. Its bare levels, the dipole and the work may therefore be far from a real surface's, and so may the line-up where the crystals hardly bond.", "In r²SCAN's narrower gaps the two crystals' bands overlap, so charge that passes between them may make the offsets too small."]}, "run_times": ["structure search with the learned potential PET-MAD and D3 (127 atoms): 174 s on 16 vCPUs (AMD EPYC).", "r²SCAN+rVV10 potentials and edges of a bulk crystal in our DFT code, 2 runs (7 to 8 atoms): 5 to 8 s each on 16 vCPUs (AMD EPYC).", "HSE06 band edges of a bulk crystal in our DFT code, 2 runs (7 to 8 atoms): 5 to 17 s each on 16 vCPUs (AMD EPYC).", "r²SCAN+rVV10 relaxation of a slab in our DFT code, 2 runs (63 to 127 atoms): 43 to 314 s each on 16 vCPUs (AMD EPYC, Intel Xeon).", "r²SCAN+rVV10 single point of a slab in our DFT code, 2 runs (63 to 127 atoms): 21 to 101 s each on 16 vCPUs (Intel Xeon).", "r²SCAN+rVV10 relaxation of a slab in our DFT code (64 atoms): 176 s on 16 vCPUs (Intel Xeon).", "r²SCAN+rVV10 single point of a slab in our DFT code (64 atoms): 98 s on 16 vCPUs (Intel Xeon)."]}